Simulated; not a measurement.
{"reaction": "TaBr5 + SiCl2 → Ta(SiBrCl2)Br4", "what": "Insertion in the gas: SiCl2 inserts into the Ta–Br bond.", "about": "One reaction of two uncharged molecules in the gas. The first is a precursor for atomic layer or chemical vapour deposition, a fragment of one or the product of its earlier exchanges, and the other a co-reactant, etchant, by-product or radical that it may meet. Such reactions run where doses overlap, and are only analogues of those on a surface. The reaction was listed by rule, so the same pair may react faster in another way, and its molecules may never have been made. Each is taken as a monomer, though some, such as BH3 and many of Al's, dimerise. Formulas show which atoms are joined, and no multiple bonds.", "method": {"program": "PySCF 2.15.1, in Gaussian basis sets with density fitting. Elements beyond Kr have scalar-relativistic core potentials, and lighter ones no relativity.", "search": "The learned potential OrbMol-v2 searched each molecule's shapes, conformers and spins. It sought the path from random guesses with the bonds half made, and by drawing the free molecules together, and followed each saddle down on both sides. Isomers of one complex are taken to interconvert freely.", "structures": "The lowest few forms of each molecule and the lowest path's saddles were relaxed in ωB97X-D3(BJ), in def2-TZVP with def2-SVP on C and H. So were that path's intermediates, and the reactants' complex and the deepest one where the potential binds them by over 34 kJ/mol, in one whole spin. That functional also gave the harmonic vibrations (by finite differences), the dipoles, the Mayer bond orders and the Hirshfeld charges, whose free atoms are spherical, spin-restricted Hartree–Fock ones.", "energies": "Single points on those structures in def2-TZVPD, with no counterpoise correction. ωB97M-V is the main method, and each molecule has the spin that is lowest in it. Open shells are unrestricted, and so is a singlet saddle, pair's complex or molecule with a partly filled d shell, where ωB97X-D3(BJ) finds that lower. Those states were tested for stability only in that functional, from which the others start. The d⁰ molecules of Cr, Ru and Os were tested too, unless a doubt says otherwise, but are taken as open shells only where all four functionals prefer that by 8 kJ/mol or more, since exact exchange favours it. Other singlet molecules are restricted and untested. r²SCAN has no exact exchange, and usually puts barriers too low. Spin–orbit coupling is left out, but for the levels of free O, OH and halogen atoms, which are from separate first-order PBE0 runs in our DFT code.", "thermal_terms": "Ideal gases at 1 bar, of rigid rotors with unscaled harmonic vibrations, each in one conformer. The entropy of modes under about 100 cm⁻¹ is damped by Grimme's formula. All the methods share these terms.", "rates": "Transition-state theory from the free reactants over each saddle, with Eckart's tunnelling. That is in series with their meeting, as hard spheres 5 Å across, and with the products' parting, by detailed balance with such a meeting (or for a single product, with its falling apart at kT/h). They're forward rates, in the limit of high pressure, with any complex in a steady state. An error of 10 kJ/mol changes one eightfold at 300 °C. The shared entropies' error can be tenfold too, and isn't in the spread."}, "known_errors": ["Against measurements on small molecules, ωB97M-V missed three of our five marks. Its reaction enthalpies are off by 7 kJ/mol on average (8%) in 27 cases with no transition metal, which passed, and by 20 (24%) in 14 with one, which missed. Its 16 rates of abstraction are off threefold on average, which passed. Its 12 other rates are off twentyfold, and their changes between like cases by 106%, which missed. The worst are its only two of transition metals: Ti(NMe2)4 with NH3 is ten million times too slow, for no known reason, and Fe(CO)4 with H2, which changes spin, 20,000 times too fast. Its 20 activation energies are off by 7 kJ/mol (42%), which missed. In that order CCSD(T), which lacks that Ti case, is off by 6%, 16%, elevenfold, eightfold and 21%. Four more cases have no calculated rate. Nearly all the rates are of silanes and germanes, and none is of Mo, W, Ru, Rh or Ir, nor of an exchange between centres, a silylation, an addition to an oxo or a transfer of O.", "In 47 random cases with a rate, most of them small, a separate search from other random starts gave one over ten times higher in 1 (2%), by 300,000 times, and over ten times lower in 2.", "DFT refines only the potential's lowest saddle for a stage, unless that fails. "], "molecules": {"TaBr5": {"spin": "singlet", "reacting_bonds": ["Ta–Br 2.46 Å, order 1.15"], "charges_e": ["Ta +0.48"], "dipole_D": 0.01, "symmetry_number": 6}, "SiCl2": {"spin": "singlet", "dipole_D": 0.89, "symmetry_number": 2}, "Ta(SiBrCl2)Br4": {"spin": "singlet", "reacting_bonds": ["Ta–Si 2.57 Å, order 0.85", "Si–Br 2.28 Å, order 0.95"], "charges_e": ["Ta +0.36", "Si +0.18"], "dipole_D": 0.31, "symmetry_number": 1}}, "the_parted_bond_in_the_product": "Ta–Br 2.89 Å, order 0.39", "reaction_enthalpy_at_298_K_kJ_mol": {"ωB97M-V": -116.6, "PW6B95-D3(BJ)": -128.0, "PBE0-D3(BJ)": -135.2, "r²SCAN-D4": -123.7, "range": "18.6 kJ/mol, 15% of their mean size", "signs": "agree"}, "of_which_zero_point_kJ_mol": 6.2, "reaction_entropy_at_298_K_J_mol_K": -177.4, "ωB97M-V_reaction_free_energy_at_1_bar_kJ_mol": {"100 °C": -49.6, "200 °C": -30.8, "300 °C": -12.0, "400 °C": 6.7}, "paths": [{"whole_spin": "singlet", "tries": 64, "path": "The lowest found. A lower one may exist.", "stages": [{"no_barrier": "On the potential the free reactants can fall together into the product with no barrier. ωB97X-D3(BJ) single points at 23 places on that approach, from +2 to -170 kJ/mol over those molecules in their lowest spins, show none over 4 kJ/mol, though one between two of them wouldn't show, and that functional and basis tend to bind more than ωB97M-V does."}], "lowest_complexes_found": [{"what": "the reactants' complex", "enthalpy_over_the_free_reactants_at_298_K_kJ_mol": {"ωB97M-V": -63.1, "PW6B95-D3(BJ)": -74.5, "PBE0-D3(BJ)": -79.7, "r²SCAN-D4": -70.3, "range": "16.6 kJ/mol, 23% of their mean size", "signs": "agree"}, "entropy_at_298_K_J_mol_K": -168.6, "parting": ["Ta–Br 2.48 Å, order 1.10"], "forming": ["Ta–Si 2.68 Å, order 0.67", "Si–Br 3.34 Å, order 0.03"], "charge_on_the_first_reactants_atoms_e": -0.2}]}], "rates": {"no_saddle": "The methods enter only by the reaction's free energy, so their agreement says nothing of the rate's error.", "°C": [100, 200, 300, 400], "log10_rate_constant_cm3_per_molecule_and_s": {"hard spheres": [-9.6, -9.6, -9.5, -9.5]}, "ωB97M-V_log10_chance_per_collision": [0.0, 0.0, 0.0, 0.0], "ωB97M-V_limited_at_300_°C_by": "the reactants' meeting, so this is only a ceiling, and the need to line up can make the real rate far lower"}, "doubts": ["A single product has to lose its energy in collisions, so at a reactor's low pressure the rate can be far lower, or the product may fall apart in another way."], "notes_on_the_results": {"doubts": ["In the product the parted bond is only 0.43 Å longer than it was, so some of it remains, as a bridge or as in a σ complex."]}, "run_times": ["search over shapes, conformers and spins, with the learned potential OrbMol-v2, 3 runs (3 to 9 atoms): 10 to 44 s each on 4 vCPUs (AMD EPYC).", "ωB97X-D3(BJ) relaxations and vibrations, and single points in four functionals, in PySCF (6 atoms): 1,615 s on 8 vCPUs (AMD EPYC).", "ωB97X-D3(BJ) relaxations and vibrations, and single points in four functionals, in PySCF (3 atoms): 74 s on 4 vCPUs (AMD EPYC).", "ωB97X-D3(BJ) relaxations and vibrations, and single points in four functionals, in PySCF (9 atoms): 2,480 s on 16 vCPUs (Intel Xeon).", "search for a reaction's path, with the learned potential OrbMol-v2 (9 atoms): 168 s on 16 vCPUs (AMD EPYC).", "ωB97X-D3(BJ) single points along a path, in PySCF (9 atoms): 1,260 s on 16 vCPUs (Intel Xeon).", "ωB97X-D3(BJ) relaxation of a complex, its vibrations, and single points in four functionals, in PySCF (9 atoms): 2,168 s on 16 vCPUs (AMD EPYC)."]}